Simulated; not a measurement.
{"subject": "Diffusion of the Al vacancy along the Σ3 (112)[1-10] symmetric tilt boundary of NiAl (CsCl type)", "series": ["Vacancies, alone or with a guest, diffusing along the Σ3 (112)[1-10] symmetric tilt boundary of NiAl (CsCl type), in which the moving element changes", "Diffusion of the Al vacancy along grain boundaries of NiAl (CsCl type), in which the boundary changes"], "method": "Plane-wave PAW r²SCAN, at a cutoff of 480 eV, with no spin–orbit coupling, zero-point energy, tunnelling or entropy. The periodic cell has 176 sites and one defect, 9.5 Å from its images. Its size is fixed, as are the atoms at its second boundary, 13.0 Å away. The perfect crystal's cell has 128 sites, and meshes that are about as dense. A learned potential proposed the defect's forms and the hops between them, some of several atoms at once, within about 4.5 Å of the boundary. An optimiser of ours then relaxed on r²SCAN's forces the forms that might be lowest, and the forms and saddles of the lowest routes, aiming at 0.03 eV/Å, on 5 k-points and with a Gaussian smearing of 0.25 eV. Those runs had no spin. Each relaxed hop was traced from end to end, in steps that move no atom by more than about 1 Å, so a short one may have no points but its ends and its top. No frequencies were calculated. Each energy is a single point on 29 k-points, with a search for lower electronic states, extrapolated from a smearing of 0.15 eV. There the program solves a few k-points and interpolates to the rest, and the search's trials take a coarser mesh. The other methods are such single points on r²SCAN's deciding structures, on 29 k-points, scaled to their own volume of NiAl: PBEsol (360 eV, lengths × 0.9993) and RPBE (360 eV, lengths × 1.0186). Lengths, charges and moments are r²SCAN's. A route is a chain of hops that carries the defect on without end, at least partly along the named direction, and its migration barrier is its highest point over that defect's lowest form. Either element could hop into the vacancy, making antisites near it (up to three in the search's starts), so the defect is any such group that lacks one Al atom, and it travels whole. Routes that need a second vacancy are left out. The clean boundary has the crystal's composition, and a strongly bound defect may mean that a real one doesn't. Each migration barrier counts from the lowest state in its own cell, so where the boundary binds the mover it can have a higher one than the crystal and still carry more.", "known_errors": "In random cases without a gap, a second search, twice as hard and on another potential, changed the easiest direction's value by 0.03 eV on average (2% of the mean value), and by over 0.1 eV in 4 of 32, and the other direction's by 0.02 eV on average (1% of the mean value), and by over 0.1 eV in 3 of 32. In tests, mostly of metals' grain boundaries, a new search in a cell of about twice the area changed the easiest direction's value by 0.15 eV on average (8% of the mean value), and by over 0.1 eV in 7 of 12, and the other direction's by 0.13 eV on average (6% of the mean value), and by over 0.1 eV in 3 of 11. One ordered boundary or interface at 0 K isn't a real one, which is more disordered and has many routes. ", "lab_check": "Too few measurements could be compared to pass or fail our migration barriers in conducting compounds. The mean error of r²SCAN was 1.56 eV for 3 loosely measured activation energies of guests in films of TiN (205% of their size, with all of ours too high). Such measurements disagree widely, and a film may have open gaps between its grains.", "clean_boundary": {"method": "r²SCAN", "crystal": "CsCl type", "sigma": 3, "disorientation_deg": 60.0, "energy_J_m2": 0.427, "excess_volume_A": 0.12, "roomiest_hole_radius_A": 1.81, "roomiest_hole_radius_in_the_bulk_A": 1.6, "repeat_in_coincidence_cells": 1, "found_by": "A search of 1,011 trials on interatomic potentials, ranked by the learned PET-MAD, varied the grains' slide, the boundary's number of atoms and its repeat, at the crystal's composition. r²SCAN relaxed the lowest candidates, and this is the lowest of those that ended soundly, or the simplest that ties with it."}, "in_the_perfect_crystal": [{"defect": "the Al vacancy", "searched": {"PET-MAD": {"starts": 131, "forms": 92, "paths": 48}, "r²SCAN": {"forms": 8, "paths": 1}}, "forms": [{"form": "A", "antisites": ["Ni on Al, 2.5 Å from the empty site"], "element_of_the_empty_site": "Ni", "emptiest_Ni_site_before_it_was_emptied": {"neighbours_A": {"Al": [2.48, 2.48, 2.48, 2.48, 2.48, 2.48, 2.48, 2.48], "Ni": [2.86, 2.86, 2.86, 2.86, 2.86, 2.86]}, "next_atom_beyond_those_A": 4.05, "Voronoi_volume_A3": 11.7}, "nearest_atom_to_that_site_now_A": 2.33, "over_the_lowest_form_eV": {"r²SCAN": 0.0}}, {"form": "B", "antisites": ["Ni on Al, 4.7 Å from the empty site"], "element_of_the_empty_site": "Ni", "emptiest_Ni_site_before_it_was_emptied": {"neighbours_A": {"Al": [2.48, 2.48, 2.48, 2.48, 2.48, 2.48, 2.48, 2.48], "Ni": [2.86, 2.86, 2.86, 2.86, 2.86, 2.86]}, "next_atom_beyond_those_A": 4.05, "Voronoi_volume_A3": 11.7}, "nearest_atom_to_that_site_now_A": 2.42, "over_the_lowest_form_eV": {"r²SCAN": 0.09}}, {"form": "C", "emptiest_Al_site_before_it_was_emptied": {"neighbours_A": {"Ni": [2.48, 2.48, 2.48, 2.48, 2.48, 2.48, 2.48, 2.48], "Al": [2.86, 2.86, 2.86, 2.86, 2.86, 2.86]}, "next_atom_beyond_those_A": 4.05, "Voronoi_volume_A3": 11.7}, "nearest_atom_to_that_site_now_A": 2.45, "over_the_lowest_form_eV": {"r²SCAN": 0.48}}, {"form": "D", "antisites": ["Al on Ni, 5.0 Å from the empty site", "Ni on Al, 2.5 Å from the empty site", "Ni on Al, 4.7 Å from the empty site"], "element_of_the_empty_site": "Ni", "emptiest_Ni_site_before_it_was_emptied": {"neighbours_A": {"Al": [2.48, 2.48, 2.48, 2.48, 2.48, 2.48, 2.48, 2.48], "Ni": [2.86, 2.86, 2.86, 2.86, 2.86, 2.86]}, "next_atom_beyond_those_A": 4.05, "Voronoi_volume_A3": 11.7}, "nearest_atom_to_that_site_now_A": 2.07, "over_the_lowest_form_eV": {"r²SCAN": 1.71}}, {"form": "E", "antisites": ["Al on Ni, 4.0 Å from the empty site", "Ni on Al, 2.5 Å from the empty site", "Ni on Al, 4.7 Å from the empty site"], "element_of_the_empty_site": "Ni", "emptiest_Ni_site_before_it_was_emptied": {"neighbours_A": {"Al": [2.48, 2.48, 2.48, 2.48, 2.48, 2.48, 2.48, 2.48], "Ni": [2.86, 2.86, 2.86, 2.86, 2.86, 2.86]}, "next_atom_beyond_those_A": 4.05, "Voronoi_volume_A3": 11.7}, "nearest_atom_to_that_site_now_A": 2.27, "over_the_lowest_form_eV": {"r²SCAN": 1.79}}, {"form": "F", "antisites": ["Al on Ni, 4.0 Å from the empty site", "Ni on Al, 2.5 Å from the empty site", "Ni on Al, 4.7 Å from the empty site"], "element_of_the_empty_site": "Ni", "emptiest_Ni_site_before_it_was_emptied": {"neighbours_A": {"Al": [2.48, 2.48, 2.48, 2.48, 2.48, 2.48, 2.48, 2.48], "Ni": [2.86, 2.86, 2.86, 2.86, 2.86, 2.86]}, "next_atom_beyond_those_A": 4.05, "Voronoi_volume_A3": 11.7}, "nearest_atom_to_that_site_now_A": 2.23, "over_the_lowest_form_eV": {"r²SCAN": 1.84}}, {"form": "G", "antisites": ["Al on Ni, 5.0 Å from the empty site", "Ni on Al, 4.7 Å from the empty site", "Ni on Al, 4.7 Å from the empty site"], "element_of_the_empty_site": "Ni", "emptiest_Ni_site_before_it_was_emptied": {"neighbours_A": {"Al": [2.48, 2.48, 2.48, 2.48, 2.48, 2.48, 2.48, 2.48], "Ni": [2.86, 2.86, 2.86, 2.86, 2.86, 2.86]}, "next_atom_beyond_those_A": 4.05, "Voronoi_volume_A3": 11.7}, "nearest_atom_to_that_site_now_A": 2.18, "over_the_lowest_form_eV": {"r²SCAN": 1.9}}, {"form": "H", "antisites": ["Al on Ni, 4.0 Å from the empty site", "Ni on Al, 4.7 Å from the empty site", "Ni on Al, 4.7 Å from the empty site"], "element_of_the_empty_site": "Ni", "emptiest_Ni_site_before_it_was_emptied": {"neighbours_A": {"Al": [2.48, 2.48, 2.48, 2.48, 2.48, 2.48, 2.48, 2.48], "Ni": [2.86, 2.86, 2.86, 2.86, 2.86, 2.86]}, "next_atom_beyond_those_A": 4.05, "Voronoi_volume_A3": 11.7}, "nearest_atom_to_that_site_now_A": 2.38, "over_the_lowest_form_eV": {"r²SCAN": 1.95}}], "main_hops": [{"hop": 1, "between_forms": ["C", "C"], "atoms_that_move_A": [["Al", 2.81]], "Al_at_the_top": {"neighbours_A": {"Ni": [2.29, 2.29, 2.29, 2.29]}, "next_atom_beyond_those_A": 3.16, "Voronoi_volume_A3": 15.6, "Bader_charge_e": 1.86}, "top_over_its_two_ends_eV": {"r²SCAN": [1.51, 1.51]}, "top_over_the_lowest_form_eV": {"r²SCAN": 1.99}}], "lowest_route_in_any_direction": {"hops_in_a_repeat": 1, "repeat_A": 2.86, "highest_hop": 1, "migration_barrier_eV": {"r²SCAN": 1.99, "PBEsol": 1.91, "RPBE": 1.65}}}], "at_the_boundary": [{"defect": "the Al vacancy", "searched": {"PET-MAD": {"starts": 789, "forms": 259, "paths": 495}, "r²SCAN": {"forms": 17, "paths": 9, "further_tops_looked_at": 3}}, "forms": [{"form": "A", "antisites": ["Ni on Al, 4.7 Å from the empty site"], "element_of_the_empty_site": "Ni", "emptiest_Ni_site_before_it_was_emptied": {"height_A": 2.35, "neighbours_A": {"Al": [2.43, 2.43, 2.47, 2.49, 2.49, 2.5, 2.5, 2.52], "Ni": [2.85, 2.85, 2.89, 2.89, 2.9, 2.9]}, "next_atom_beyond_those_A": 4.01, "Voronoi_volume_A3": 11.8}, "nearest_atom_to_that_site_now_A": 2.28, "over_the_lowest_form_eV": {"r²SCAN": 0.0}}, {"form": "B", "antisites": ["Ni on Al, 2.4 Å from the empty site"], "element_of_the_empty_site": "Ni", "emptiest_Ni_site_before_it_was_emptied": {"height_A": 3.58, "neighbours_A": {"Al": [2.43, 2.46, 2.47, 2.47, 2.47, 2.49, 2.49, 2.5], "Ni": [2.82, 2.83, 2.85, 2.85, 2.9, 2.9]}, "next_atom_beyond_those_A": 4.03, "Voronoi_volume_A3": 11.6}, "nearest_atom_to_that_site_now_A": 2.35, "over_the_lowest_form_eV": {"r²SCAN": 0.04}}, {"form": "C", "antisites": ["Ni on Al, 4.3 Å from the empty site"], "element_of_the_empty_site": "Ni", "emptiest_Ni_site_before_it_was_emptied": {"height_A": 2.35, "neighbours_A": {"Al": [2.43, 2.43, 2.47, 2.49, 2.49, 2.5, 2.5, 2.52], "Ni": [2.85, 2.85, 2.89, 2.89, 2.9, 2.9]}, "next_atom_beyond_those_A": 4.01, "Voronoi_volume_A3": 11.8}, "nearest_atom_to_that_site_now_A": 2.32, "over_the_lowest_form_eV": {"r²SCAN": 0.1}}, {"form": "D", "antisites": ["Ni on Al, 4.7 Å from the empty site"], "element_of_the_empty_site": "Ni", "emptiest_Ni_site_before_it_was_emptied": {"height_A": 3.58, "neighbours_A": {"Al": [2.43, 2.46, 2.47, 2.47, 2.47, 2.49, 2.49, 2.5], "Ni": [2.82, 2.83, 2.85, 2.85, 2.9, 2.9]}, "next_atom_beyond_those_A": 4.03, "Voronoi_volume_A3": 11.6}, "nearest_atom_to_that_site_now_A": 2.31, "over_the_lowest_form_eV": {"r²SCAN": 0.12}}, {"form": "E", "antisites": ["Ni on Al, 4.7 Å from the empty site"], "element_of_the_empty_site": "Ni", "emptiest_Ni_site_before_it_was_emptied": {"height_A": 3.58, "neighbours_A": {"Al": [2.43, 2.46, 2.47, 2.47, 2.47, 2.49, 2.49, 2.5], "Ni": [2.82, 2.83, 2.85, 2.85, 2.9, 2.9]}, "next_atom_beyond_those_A": 4.03, "Voronoi_volume_A3": 11.6}, "nearest_atom_to_that_site_now_A": 2.32, "over_the_lowest_form_eV": {"r²SCAN": 0.15}}, {"form": "F", "antisites": ["Ni on Al, 5.0 Å from the empty site"], "element_of_the_empty_site": "Ni", "emptiest_Ni_site_before_it_was_emptied": {"height_A": 3.58, "neighbours_A": {"Al": [2.43, 2.46, 2.47, 2.47, 2.47, 2.49, 2.49, 2.5], "Ni": [2.82, 2.83, 2.85, 2.85, 2.9, 2.9]}, "next_atom_beyond_those_A": 4.03, "Voronoi_volume_A3": 11.6}, "nearest_atom_to_that_site_now_A": 2.39, "over_the_lowest_form_eV": {"r²SCAN": 0.17}}, {"form": "G", "antisites": ["Ni on Al, 2.4 Å from the empty site"], "element_of_the_empty_site": "Ni", "emptiest_Ni_site_before_it_was_emptied": {"height_A": 1.26, "neighbours_A": {"Al": [2.45, 2.45, 2.45, 2.46, 2.51, 2.54, 2.54], "Ni": [2.52, 2.82, 2.85, 2.85, 2.88, 2.88]}, "next_atom_beyond_those_A": 3.54, "Voronoi_volume_A3": 12.0}, "nearest_atom_to_that_site_now_A": 2.27, "over_the_lowest_form_eV": {"r²SCAN": 0.21}}, {"form": "H", "emptiest_Al_site_before_it_was_emptied": {"height_A": 1.31, "neighbours_A": {"Ni": [2.43, 2.43, 2.43, 2.45, 2.51, 2.55, 2.55], "Al": [2.61, 2.8, 2.83, 2.83, 2.92, 2.92]}, "next_atom_beyond_those_A": 3.54, "Voronoi_volume_A3": 12.1}, "nearest_atom_to_that_site_now_A": 2.26, "over_the_lowest_form_eV": {"r²SCAN": 0.25}}, {"form": "I", "antisites": ["Ni on Al, 2.4 Å from the empty site"], "element_of_the_empty_site": "Ni", "emptiest_Ni_site_before_it_was_emptied": {"height_A": 1.26, "neighbours_A": {"Al": [2.45, 2.45, 2.45, 2.46, 2.51, 2.54, 2.54], "Ni": [2.52, 2.82, 2.85, 2.85, 2.88, 2.88]}, "next_atom_beyond_those_A": 3.54, "Voronoi_volume_A3": 12.0}, "nearest_atom_to_that_site_now_A": 1.99, "over_the_lowest_form_eV": {"r²SCAN": 0.43}}, {"form": "J", "antisites": ["Ni on Al, 2.5 Å from the empty site"], "element_of_the_empty_site": "Ni", "emptiest_Ni_site_before_it_was_emptied": {"height_A": 1.26, "neighbours_A": {"Al": [2.45, 2.45, 2.45, 2.46, 2.51, 2.54, 2.54], "Ni": [2.52, 2.82, 2.85, 2.85, 2.88, 2.88]}, "next_atom_beyond_those_A": 3.54, "Voronoi_volume_A3": 12.0}, "nearest_atom_to_that_site_now_A": 2.3, "over_the_lowest_form_eV": {"r²SCAN": 0.44}}, {"form": "K", "emptiest_Al_site_before_it_was_emptied": {"height_A": 3.56, "neighbours_A": {"Ni": [2.46, 2.46, 2.47, 2.48, 2.48, 2.5, 2.5, 2.5], "Al": [2.8, 2.87, 2.87, 2.87, 2.87, 2.87]}, "next_atom_beyond_those_A": 4.0, "Voronoi_volume_A3": 11.7}, "nearest_atom_to_that_site_now_A": 2.44, "over_the_lowest_form_eV": {"r²SCAN": 0.89}}, {"form": "L", "emptiest_Al_site_before_it_was_emptied": {"height_A": 2.38, "neighbours_A": {"Ni": [2.45, 2.45, 2.47, 2.49, 2.49, 2.49, 2.49, 2.52], "Al": [2.83, 2.83, 2.86, 2.87, 2.87, 2.9]}, "next_atom_beyond_those_A": 4.02, "Voronoi_volume_A3": 11.7}, "nearest_atom_to_that_site_now_A": 2.4, "over_the_lowest_form_eV": {"r²SCAN": 0.89}}, {"form": "M", "antisites": ["Al on Ni, 2.8 Å from the empty site", "Ni on Al, 2.4 Å from the empty site", "Ni on Al, 2.5 Å from the empty site"], "element_of_the_empty_site": "Ni", "emptiest_Ni_site_before_it_was_emptied": {"height_A": 3.58, "neighbours_A": {"Al": [2.43, 2.46, 2.47, 2.47, 2.47, 2.49, 2.49, 2.5], "Ni": [2.82, 2.83, 2.85, 2.85, 2.9, 2.9]}, "next_atom_beyond_those_A": 4.03, "Voronoi_volume_A3": 11.6}, "nearest_atom_to_that_site_now_A": 2.22, "over_the_lowest_form_eV": {"r²SCAN": 1.23}}, {"form": "N", "antisites": ["Al on Ni, 4.0 Å from the empty site", "Ni on Al, 2.4 Å from the empty site", "Ni on Al, 2.5 Å from the empty site"], "element_of_the_empty_site": "Ni", "emptiest_Ni_site_before_it_was_emptied": {"height_A": 2.35, "neighbours_A": {"Al": [2.43, 2.43, 2.47, 2.49, 2.49, 2.5, 2.5, 2.52], "Ni": [2.85, 2.85, 2.89, 2.89, 2.9, 2.9]}, "next_atom_beyond_those_A": 4.01, "Voronoi_volume_A3": 11.8}, "nearest_atom_to_that_site_now_A": 2.18, "over_the_lowest_form_eV": {"r²SCAN": 1.23}}, {"form": "O", "antisites": ["Al on Ni, 2.5 Å from the empty site", "Ni on Al, 4.0 Å from the empty site"], "element_of_the_empty_site": "Al", "emptiest_Al_site_before_it_was_emptied": {"height_A": 3.56, "neighbours_A": {"Ni": [2.46, 2.46, 2.47, 2.48, 2.48, 2.5, 2.5, 2.5], "Al": [2.8, 2.87, 2.87, 2.87, 2.87, 2.87]}, "next_atom_beyond_those_A": 4.0, "Voronoi_volume_A3": 11.7}, "nearest_atom_to_that_site_now_A": 2.39, "over_the_lowest_form_eV": {"r²SCAN": 1.8}}], "main_hops": [{"hop": 1, "between_forms": ["I", "N"], "atoms_that_move_A": [["Ni", 2.2], ["Al", 1.5]], "Ni_at_the_top": {"height_A": 1.46, "neighbours_A": {"Al": [2.32, 2.4, 2.46, 2.6], "Ni": [2.44, 2.51, 2.53, 2.65, 2.7]}, "next_atom_beyond_those_A": 3.16, "Voronoi_volume_A3": 13.2}, "top_over_its_two_ends_eV": {"r²SCAN": [0.86, 0.06]}, "top_over_the_lowest_form_eV": {"r²SCAN": 1.29}}, {"hop": 2, "between_forms": ["I", "L"], "atoms_that_move_A": [["Ni", 2.29]], "Ni_at_the_top": {"height_A": 1.74, "neighbours_A": {"Al": [2.38, 2.38, 2.38], "Ni": [2.46, 2.5, 2.51]}, "next_atom_beyond_those_A": 2.87, "Voronoi_volume_A3": 14.2}, "top_over_its_two_ends_eV": {"r²SCAN": [0.99, 0.53]}, "top_over_the_lowest_form_eV": {"r²SCAN": 1.42}}, {"hop": 3, "between_forms": ["N", "G"], "atoms_that_move_A": [["Ni", 2.36], ["Al", 2.1]], "Ni_at_the_top": {"height_A": 2.38, "neighbours_A": {"Al": [2.36, 2.4, 2.44], "Ni": [2.45, 2.46, 2.47, 2.53]}, "next_atom_beyond_those_A": 2.91, "Voronoi_volume_A3": 13.3}, "top_over_its_two_ends_eV": {"r²SCAN": [0.43, 1.45]}, "top_over_the_lowest_form_eV": {"r²SCAN": 1.65}}, {"hop": 4, "between_forms": ["K", "H"], "atoms_that_move_A": [["Al", 2.68]], "Al_at_the_top": {"height_A": 2.13, "neighbours_A": {"Ni": [2.28, 2.28, 2.31, 2.34]}, "next_atom_beyond_those_A": 2.95, "Voronoi_volume_A3": 15.5}, "top_over_its_two_ends_eV": {"r²SCAN": [0.83, 1.47]}, "top_over_the_lowest_form_eV": {"r²SCAN": 1.72}}, {"hop": 5, "between_forms": ["J", "M"], "atoms_that_move_A": [["Ni", 2.36], ["Al", 2.16]], "Ni_at_the_top": {"height_A": 2.38, "neighbours_A": {"Al": [2.29, 2.41, 2.42, 2.42], "Ni": [2.44, 2.44]}, "next_atom_beyond_those_A": 2.81, "Voronoi_volume_A3": 13.8}, "top_over_its_two_ends_eV": {"r²SCAN": [1.41, 0.62]}, "top_over_the_lowest_form_eV": {"r²SCAN": 1.85}}, {"hop": 6, "between_forms": ["O", "G"], "atoms_that_move_A": [["Al", 2.52]], "Al_at_the_top": {"height_A": 1.89, "neighbours_A": {"Ni": [2.44, 2.44, 2.49, 2.54, 2.97], "Al": [2.49, 2.49, 2.58, 2.83, 2.83]}, "next_atom_beyond_those_A": 3.41, "Voronoi_volume_A3": 14.1}, "top_over_its_two_ends_eV": {"r²SCAN": [0.14, 1.73]}, "top_over_the_lowest_form_eV": {"r²SCAN": 1.94}}, {"hop": 7, "between_forms": ["M", "O"], "atoms_that_move_A": [["Ni", 2.15]], "Ni_at_the_top": {"height_A": 3.53, "neighbours_A": {"Al": [2.38, 2.38, 2.39, 2.45, 2.85, 2.85], "Ni": [2.51, 2.51, 2.69]}, "next_atom_beyond_those_A": 3.13, "Voronoi_volume_A3": 13.8}, "top_over_its_two_ends_eV": {"r²SCAN": [0.8, 0.22]}, "top_over_the_lowest_form_eV": {"r²SCAN": 2.03}}], "lowest_route_along_[1-10]": {"hops_in_a_repeat": 6, "repeat_A": {"[1-10]": 4.05, "[11-1]": 0.0}, "highest_hop": 3, "migration_barrier_eV": {"r²SCAN": 1.65, "PBEsol": 1.56, "RPBE": 1.41}}, "lowest_route_along_[11-1]": {"hops_in_a_repeat": 6, "repeat_A": {"[1-10]": 0.0, "[11-1]": 4.96}, "highest_hop": 7, "migration_barrier_eV": {"r²SCAN": 2.03, "PBEsol": 2.0, "RPBE": 1.72}}}], "result": {"in the perfect crystal": {"migration_barrier_eV": {"r²SCAN": 1.99, "PBEsol": 1.91, "RPBE": 1.65}}, "along [1-10]": {"migration_barrier_eV": {"r²SCAN": 1.65, "PBEsol": 1.56, "RPBE": 1.41}}, "along [11-1]": {"migration_barrier_eV": {"r²SCAN": 2.03, "PBEsol": 2.0, "RPBE": 1.72}}, "segregation_energy_eV_negative_if_bound": {"r²SCAN": -0.39, "PBEsol": -0.37, "RPBE": -0.34}, "easiest_top_over_the_lowest_state_in_the_perfect_crystal_eV": {"r²SCAN": 1.26, "PBEsol": 1.19, "RPBE": 1.07}, "easiest_direction_less_the_perfect_crystal_eV": {"r²SCAN": -0.34, "PBEsol": -0.34, "RPBE": -0.24}, "agreement": "The methods agree on the sign. In r²SCAN, PBEsol and RPBE the migration barrier is lower along the boundary. They span 0.10 eV, or 29% of the largest.", "with_the_segregation_energy_counted": {"about": "That difference plus the segregation energy is the change in the activation energy of the flux that this defect carries, while it's dilute and in equilibrium with the perfect crystal. A strongly bound one soon fills its sites, and then gains less. Another defect may carry more.", "easiest_direction_less_the_perfect_crystal_eV": {"r²SCAN": -0.73, "PBEsol": -0.72, "RPBE": -0.57}, "agreement": "The methods agree on the sign. In r²SCAN, PBEsol and RPBE that flux has a lower activation energy along the boundary. They span 0.16 eV, or 22% of the largest."}, "log10_rates": {"about": "The common logarithm of (kT/h) exp(−E/kT), per second, with that migration barrier as E. The prefactor is assumed, and entropies and correlation are left out, so it may be off by a few powers of ten. It's for a defect that is already there.", "at_100_C": {"easiest direction": {"r²SCAN": -9.4, "PBEsol": -8.2, "RPBE": -6.2, "spread": 3.2}, "perfect crystal": {"r²SCAN": -14.0, "PBEsol": -12.9, "RPBE": -9.4, "spread": 4.6}}, "at_400_C": {"easiest direction": {"r²SCAN": 0.8, "PBEsol": 1.5, "RPBE": 2.6, "spread": 1.8}, "perfect crystal": {"r²SCAN": -1.8, "PBEsol": -1.2, "RPBE": 0.8, "spread": 2.6}}}}, "structures": {"of": "the Al vacancy, at the boundary, relaxed in r²SCAN", "cell_A": [[8.0999, 4.9602, 0.0], [-8.0999, 4.9602, 0.0], [0.0, 0.0, 25.9508]], "boundary_at_z_A": 12.98, "symbols": "Ni Ni Ni Ni Ni Ni Ni Ni Ni Ni Ni Ni Al Al Al Al Al Al Al Al Al Al Al Al Ni Ni Ni Ni Ni Ni Ni Ni Ni Ni Ni Ni Ni Ni Ni Ni Ni Ni Ni Ni Ni Ni Ni Ni Ni Ni Ni Ni Ni Ni Ni Ni Ni Ni Ni Ni Ni Ni Ni Ni Ni Ni Ni Ni Ni Ni Ni Ni Ni Ni Ni Ni Ni Ni Ni Ni Ni Ni Ni Ni Ni Ni Ni Ni Ni Ni Ni Ni Ni Ni Ni Ni Ni Ni Ni Ni Al Al Al Al Al Al Al Al Al Al Al Al Al Al Al Al Al Al Al Al Al Al Al Al Al Al Al Al Al Al Al Al Al Al Al Al Al Al Al Al Al Al Al Al Al Al Al Al Al Al Al Al Al Al Al Al Al Al Al Al Al Al Al Al Al Al Al Al Al Al Al Al Al Al Al", "lowest_form_A": [[-1.01, 8.28, 0.0], [-3.04, 9.89, 1.26], [-3.04, 9.89, 24.69], [3.04, 3.32, 0.0], [1.01, 4.93, 1.26], [1.01, 4.93, 24.69], [3.04, 8.28, 0.0], [1.01, 9.89, 1.26], [1.01, 9.89, 24.69], [7.09, 8.28, 0.0], [5.06, 9.89, 1.26], [5.06, 9.89, 24.69], [-1.01, 5.8, 0.0], [-3.04, 7.44, 1.31], [-3.04, 7.44, 24.64], [3.04, 0.83, 0.0], [1.01, 2.48, 1.31], [1.01, 2.48, 24.64], [3.04, 5.8, 0.0], [1.01, 7.44, 1.31], [1.01, 7.44, 24.64], [7.09, 5.8, 0.0], [5.06, 7.44, 1.31], [5.06, 7.44, 24.64], [-1.01, 6.62, 2.36], [-3.04, 8.29, 3.6], [-1.01, 4.99, 4.74], [-3.04, 6.64, 5.9], [-1.01, 8.29, 7.13], [-3.02, 9.95, 8.26], [-1.04, 6.63, 9.41], [-3.06, 8.29, 10.58], [-0.98, 7.6, 11.75], [-3.1, 6.55, 12.94], [-1.01, 4.89, 14.24], [-3.02, 8.21, 15.29], [-1.01, 6.56, 16.49], [-3.03, 9.86, 17.69], [-1.01, 8.22, 18.83], [-3.04, 6.6, 20.05], [-1.01, 4.95, 21.19], [-3.04, 8.27, 22.36], [-1.01, 6.6, 23.59], [3.04, 1.65, 2.35], [1.01, 3.34, 3.59], [3.04, 0.02, 4.73], [1.0, 1.69, 5.89], [3.03, 3.32, 7.09], [1.02, 4.99, 8.27], [3.05, 1.65, 9.39], [0.98, 3.38, 10.6], [3.01, 0.1, 11.73], [1.01, 1.65, 12.96], [3.02, -0.02, 14.21], [1.01, 3.26, 15.3], [3.03, 1.59, 16.54], [1.02, 4.9, 17.68], [3.04, 3.25, 18.84], [1.01, 1.64, 20.06], [3.04, -0.01, 21.2], [1.01, 3.31, 22.36], [3.04, 1.64, 23.59], [3.04, 6.61, 2.36], [1.01, 8.3, 3.59], [3.04, 4.98, 4.74], [1.02, 6.65, 5.89], [3.05, 8.28, 7.11], [1.0, 9.94, 8.27], [3.01, 6.61, 9.38], [1.09, 8.32, 10.59], [3.05, 5.06, 11.7], [1.09, 6.57, 12.97], [3.05, 4.93, 14.21], [1.0, 8.22, 15.28], [3.04, 6.55, 16.54], [1.0, 9.86, 17.68], [3.03, 8.21, 18.84], [1.01, 6.6, 20.05], [3.04, 4.95, 21.2], [1.01, 8.27, 22.36], [3.04, 6.6, 23.59], [7.08, 6.62, 2.36], [5.06, 8.29, 3.58], [7.09, 4.99, 4.74], [5.06, 6.64, 5.9], [7.08, 8.29, 7.12], [5.06, 9.97, 8.2], [7.11, 6.62, 9.39], [-1.01, 5.13, 11.76], [7.07, 5.2, 11.75], [5.05, 6.59, 12.98], [7.08, 4.9, 14.21], [5.07, 8.22, 15.32], [7.09, 6.54, 16.55], [5.06, 9.86, 17.68], [7.09, 8.22, 18.85], [5.06, 6.6, 20.06], [7.09, 4.95, 21.21], [5.06, 8.27, 22.36], [7.09, 6.6, 23.59], [-1.01, 9.1, 2.39], [-3.04, 5.8, 3.56], [-1.01, 7.46, 4.74], [-3.04, 9.12, 5.92], [-1.0, 5.82, 7.08], [-3.04, 7.48, 8.25], [-1.0, 9.09, 9.52], [-3.02, 5.8, 10.61], [-2.99, 9.04, 12.92], [-1.01, 7.34, 14.1], [-3.04, 5.73, 15.33], [-1.01, 9.03, 16.5], [-3.04, 7.38, 17.67], [-1.01, 5.74, 18.85], [-3.04, 9.07, 20.03], [-1.01, 7.42, 21.21], [-3.04, 5.77, 22.38], [-1.01, 9.09, 23.56], [3.04, 4.14, 2.39], [1.01, 0.84, 3.56], [3.04, 2.5, 4.73], [1.01, 4.16, 5.92], [3.02, 0.84, 7.06], [1.02, 2.51, 8.25], [3.04, 4.16, 9.42], [1.01, 0.88, 10.59], [3.02, 2.55, 11.65], [1.01, 4.12, 12.96], [3.03, 2.42, 14.26], [1.0, 0.77, 15.33], [3.04, 4.08, 16.51], [1.01, 2.43, 17.68], [3.04, 0.78, 18.87], [1.01, 4.11, 20.02], [3.04, 2.46, 21.21], [1.01, 0.81, 22.38], [3.04, 4.13, 23.56], [3.04, 9.1, 2.39], [1.01, 5.8, 3.57], [3.04, 7.46, 4.74], [1.01, 9.12, 5.92], [3.04, 5.8, 7.07], [1.0, 7.47, 8.25], [3.08, 9.12, 9.43], [0.98, 5.88, 10.62], [3.13, 7.52, 11.63], [0.95, 9.05, 12.92], [3.05, 7.39, 14.25], [1.02, 5.74, 15.33], [3.03, 9.04, 16.51], [1.01, 7.39, 17.67], [3.04, 5.74, 18.87], [1.01, 9.07, 20.02], [3.03, 7.42, 21.21], [1.01, 5.77, 22.38], [3.04, 9.09, 23.56], [7.09, 9.1, 2.39], [5.06, 5.8, 3.57], [7.08, 7.46, 4.74], [5.06, 9.11, 5.91], [7.09, 5.81, 7.08], [5.06, 7.48, 8.3], [7.04, 9.14, 9.43], [5.06, 5.85, 10.58], [6.99, 7.59, 11.62], [5.06, 9.06, 12.94], [7.08, 7.35, 14.24], [5.07, 5.72, 15.34], [7.09, 9.04, 16.52], [5.06, 7.39, 17.69], [7.09, 5.74, 18.87], [5.06, 9.07, 20.02], [7.09, 7.42, 21.22], [5.06, 5.77, 22.38], [7.09, 9.09, 23.56]], "top_of_the_easiest_route_A": [[-1.01, 8.28, 0.0], [-3.04, 9.89, 1.26], [-3.04, 9.89, 24.69], [3.04, 3.32, 0.0], [1.01, 4.93, 1.26], [1.01, 4.93, 24.69], [3.04, 8.28, 0.0], [1.01, 9.89, 1.26], [1.01, 9.89, 24.69], [7.09, 8.28, 0.0], [5.06, 9.89, 1.26], [5.06, 9.89, 24.69], [-1.01, 5.8, 0.0], [-3.04, 7.44, 1.31], [-3.04, 7.44, 24.64], [3.04, 0.83, 0.0], [1.01, 2.48, 1.31], [1.01, 2.48, 24.64], [3.04, 5.8, 0.0], [1.01, 7.44, 1.31], [1.01, 7.44, 24.64], [7.09, 5.8, 0.0], [5.06, 7.44, 1.31], [5.06, 7.44, 24.64], [-1.01, 6.62, 2.36], [-3.04, 8.29, 3.59], [-1.02, 4.99, 4.75], [-3.04, 6.64, 5.88], [-1.03, 8.32, 7.15], [-3.02, 9.93, 8.27], [-1.11, 6.58, 9.39], [-3.07, 8.31, 10.56], [-1.03, 7.74, 11.78], [-3.1, 6.58, 12.96], [-0.98, 4.89, 14.12], [-3.01, 8.22, 15.27], [-1.01, 6.55, 16.49], [-3.01, 9.86, 17.68], [-1.0, 8.22, 18.83], [-3.03, 6.6, 20.04], [-1.01, 4.94, 21.19], [-3.03, 8.27, 22.36], [-1.01, 6.6, 23.59], [3.04, 1.65, 2.36], [1.01, 3.34, 3.6], [3.02, 0.02, 4.73], [1.0, 1.7, 5.9], [3.03, 3.32, 7.09], [1.01, 5.07, 8.36], [3.0, 1.66, 9.38], [0.98, 3.54, 10.62], [3.04, 0.13, 11.72], [1.04, 1.58, 12.96], [3.02, -0.05, 14.19], [1.03, 3.21, 15.35], [3.05, 1.57, 16.54], [1.03, 4.89, 17.69], [3.06, 3.24, 18.85], [1.02, 1.63, 20.06], [3.04, -0.02, 21.2], [1.02, 3.31, 22.36], [3.04, 1.64, 23.59], [3.03, 6.61, 2.36], [1.0, 8.3, 3.59], [3.03, 4.99, 4.75], [1.0, 6.66, 5.92], [3.03, 8.3, 7.11], [0.98, 10.01, 8.21], [3.1, 6.61, 9.36], [1.0, 6.95, 10.6], [2.96, 5.09, 11.68], [1.12, 6.52, 13.08], [3.09, 4.93, 14.23], [1.02, 8.21, 15.28], [3.07, 6.53, 16.56], [1.02, 9.84, 17.68], [3.05, 8.2, 18.83], [1.02, 6.59, 20.04], [3.05, 4.94, 21.21], [1.02, 8.27, 22.36], [3.04, 6.6, 23.59], [7.08, 6.61, 2.35], [5.05, 8.3, 3.58], [7.08, 4.98, 4.74], [5.05, 6.64, 5.87], [7.07, 8.26, 7.07], [5.02, 9.94, 8.26], [7.08, 6.6, 9.4], [4.99, 8.32, 10.56], [7.09, 5.27, 11.77], [5.06, 6.63, 12.94], [7.11, 4.88, 14.17], [5.1, 8.22, 15.3], [7.11, 6.55, 16.54], [5.08, 9.86, 17.66], [7.1, 8.22, 18.85], [5.07, 6.6, 20.06], [7.1, 4.95, 21.2], [5.07, 8.27, 22.36], [7.09, 6.6, 23.59], [-1.01, 9.1, 2.39], [-3.04, 5.8, 3.56], [-1.01, 7.47, 4.75], [-3.04, 9.12, 5.92], [-1.02, 5.82, 7.08], [-3.06, 7.46, 8.24], [-0.9, 9.04, 9.6], [-3.06, 5.85, 10.59], [-3.02, 9.08, 12.9], [-0.99, 7.35, 14.13], [-3.02, 5.72, 15.3], [-1.0, 9.03, 16.49], [-3.02, 7.38, 17.66], [-1.0, 5.74, 18.85], [-3.02, 9.07, 20.02], [-1.0, 7.42, 21.21], [-3.03, 5.77, 22.38], [-1.01, 9.09, 23.56], [3.04, 4.14, 2.39], [1.0, 0.84, 3.57], [3.03, 2.5, 4.73], [1.0, 4.19, 5.96], [3.03, 0.85, 7.06], [0.99, 2.57, 8.26], [3.03, 4.18, 9.41], [1.01, 0.92, 10.58], [3.01, 2.57, 11.64], [1.14, 4.03, 13.06], [3.05, 2.4, 14.27], [1.02, 0.74, 15.33], [3.06, 4.06, 16.52], [1.03, 2.41, 17.7], [3.05, 0.77, 18.87], [1.02, 4.1, 20.03], [3.05, 2.46, 21.22], [1.02, 0.81, 22.39], [3.04, 4.13, 23.56], [3.03, 9.1, 2.39], [1.01, 5.8, 3.58], [3.02, 7.46, 4.74], [1.0, 9.13, 5.92], [3.03, 5.8, 7.07], [0.99, 7.5, 8.26], [2.92, 9.1, 9.45], [-0.59, 5.45, 11.69], [3.02, 7.52, 11.66], [0.96, 8.97, 12.77], [3.07, 7.38, 14.28], [1.03, 5.71, 15.36], [3.05, 9.03, 16.5], [1.02, 7.38, 17.66], [3.05, 5.73, 18.87], [1.02, 9.06, 20.02], [3.04, 7.42, 21.21], [1.01, 5.77, 22.38], [3.04, 9.09, 23.56], [7.09, 9.11, 2.39], [5.05, 5.79, 3.56], [7.08, 7.46, 4.72], [5.05, 9.12, 5.91], [7.06, 5.81, 7.07], [5.06, 7.46, 8.23], [7.04, 9.1, 9.36], [5.05, 5.82, 10.59], [7.08, 7.62, 11.63], [5.05, 9.09, 12.94], [7.12, 7.33, 14.23], [5.11, 5.73, 15.33], [7.11, 9.04, 16.5], [5.08, 7.39, 17.68], [7.1, 5.74, 18.87], [5.07, 9.07, 20.02], [7.1, 7.42, 21.21], [5.07, 5.77, 22.38], [7.09, 9.09, 23.56]]}, "run_times": ["search for forms and paths on the learned potential PET-MAD (175 atoms): 6,103 s on 16 vCPUs (AMD EPYC).", "r²SCAN relaxations of forms, paths and saddles in the DFT code, 29 runs (127 to 175 atoms): 129 to 863 s each on 8 vCPUs (AMD EPYC).", "search for forms and paths on the learned potential PET-MAD, 6 runs (127 to 175 atoms): 5 to 911 s each on 8 vCPUs (AMD EPYC, Intel Xeon).", "r²SCAN single point, with a search for lower electronic states, in the DFT code, 11 runs (175 atoms): 46 to 61 s each on one H100.", "r²SCAN single point, with a search for lower electronic states, in the DFT code, 22 runs (127 to 176 atoms): 32 to 59 s each on one H200.", "PBEsol stresses of the perfect crystal, for its lattice, in the DFT code (2 atoms): 5 s on 16 vCPUs (AMD EPYC).", "PBEsol single point, with a search for lower electronic states, in the DFT code, 3 runs (175 atoms): 21 to 27 s each on one H100.", "PBEsol single point, with a search for lower electronic states, in the DFT code, 5 runs (127 to 176 atoms): 18 to 24 s each on one H200.", "RPBE stresses of the perfect crystal, for its lattice, in the DFT code (2 atoms): 7 s on 16 vCPUs (AMD EPYC).", "RPBE single point, with a search for lower electronic states, in the DFT code, 2 runs (128 to 175 atoms): 18 to 23 s each on one H100.", "RPBE single point, with a search for lower electronic states, in the DFT code, 6 runs (127 to 176 atoms): 18 to 23 s each on one H200."]}